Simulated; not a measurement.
{"property": "how strain changes a point defect's energies", "host": "fluorite-type CaF2", "formula": "CaF2", "defect": "an interstitial H", "symbol": "H_i", "method": "Plane-wave PAW DFT, in a supercell of 120 sites with one k-point away from Γ, Gaussian smearing of 0.01 eV and no symmetry, at 0 K and without vibrations, dispersion or spin–orbit coupling. Each charge starts from its own lowest site, structure and spin, which a search of many sites, rebonded shapes and random moves had found in r²SCAN and HSE06, without strain and with an older build. HSE06 relaxed the atoms to 0.005 eV/Å without strain, and to 0.01 at each strain of the series. DD-r²SCAN and r²SCAN each moved the atoms again, without strain. Each method has its own lattice and elastic constants, and its cutoff's middle is 510 eV in HSE06, 570 eV in DD-r²SCAN and 570 eV in r²SCAN. DD-r²SCAN is a dielectric-dependent global hybrid on r²SCAN, whose 45.6% of exact exchange is the inverse of r²SCAN's optical permittivity. G₀W₀ gives only the slope of the host's gap, on r²SCAN's orbitals and lattice and among 4×4×4 k-points. Each relaxed cell was searched for lower electronic states. A strained one starts from the unstrained structure and magnetic order, so another form may come lower under strain. Dipoles come from the stress less the perfect supercell's, averaged over the defect's own symmetry. Charged formation energies have Kumagai and Oba's correction, with r²SCAN's static permittivity and its slope in the strain. Their dipoles take the band edge's own slope, in place of the program's estimated offset.", "known_error": "Against measurements, and as a share of their mean size, HSE06 missed the volumes of 12 dopants in Si, Ge, GaAs and diamond by 20% on average, the pressure shifts of 16 levels in Si, Ge, GaAs and InP by 19%, and the traceless dipoles of 6 defects in Si and diamond by 26%, with every clear sign right. Most of those levels' shifts are largely the band's own. No other host was checked, and so no oxide or nitride.", "definitions": "Strain and stress are positive in tension. The conventional cell's a lies along x and its b in the plane of x and y, and tensors are listed as xx, yy, zz, yz, xz and xy. The elastic dipole is minus the formation energy's slope in the strain, with the atoms' chemical potentials fixed. The relaxation volume is that energy's slope in the pressure, where 1 Å³ is 6.24 meV/GPa. It's the crystal's change of volume at a fixed number of sites. An atom's listed neighbours are only its nearest, and may leave out bonds that are over about a tenth longer. A charged defect's values depend on where its electrons go, and have the Fermi level tied to the valence band's top unless they name the conduction band. Where a strain splits either edge, dipoles and slopes take its mean, while the series takes the highest valence state and the lowest conduction one. Under biaxial strain the crystal is a film on the named plane with a free face, and under uniaxial stress a bar along the named direction with free sides, both by linear elasticity. Slopes are for the printed orientation under each equivalent plane or direction. The series takes at each sign the one that lowers the energy most, as if the defect could turn. Each charge is oriented and turned by itself, so the difference of two charges' printed slopes needn't be a level's.", "notes": [], "host_crystal": {"space_group": "Fm-3m", "a_b_c_Å": {"HSE06": [5.468, 5.468, 5.468], "DD-r²SCAN": [5.404, 5.404, 5.404], "r²SCAN": [5.438, 5.438, 5.438]}, "volume_per_atom_Å3": {"HSE06": 13.62, "DD-r²SCAN": 13.15, "r²SCAN": 13.4}, "bulk_modulus_GPa": {"HSE06": 83, "DD-r²SCAN": 95, "r²SCAN": 89}, "elastic_constants_in_HSE06_GPa": {"C11": 165, "C12": 43, "C44": 32}, "band_gap_eV": {"HSE06": 9.34, "DD-r²SCAN": 12.89, "r²SCAN": 8.03}, "gap_under_pressure_meV_per_GPa": {"HSE06": 76.0, "DD-r²SCAN": 70.9, "r²SCAN": 67.1, "G₀W₀": 65.9}, "dipole_to_add_per_unit_charge_for_the_conduction_band_in_HSE06_eV": [6.3, 6.3, 6.3, 0.0, 0.0, 0.0]}, "states": [{"charge": 1, "net_spin_μB": 0, "structure_in_HSE06": {"point_group_within_0.1_Å": "mmm", "in_words": "One H lies between the sites, with 2 F at 1.12 Å. The host's other largest moves are Ca by 0.35 Å and Ca by 0.35 Å.", "nearest_atoms_Å": ["H 0.00 0.00 0.00", "F -1.12 -0.01 -0.01", "F 1.12 0.01 0.01", "Ca -0.01 -1.61 -1.61", "Ca 0.00 1.61 1.61"]}, "Bader_charges_and_volumes_in_HSE06": "H +0.72 e and 0.8 Å³; the perfect host's Ca +1.71 e and 11.4 Å³; the perfect host's F -0.86 e and 14.6 Å³", "elastic_dipole_eV": {"HSE06": [1.1, 4.8, 4.8, 2.8, 0.0, 0.0], "DD-r²SCAN": [1.1, 4.9, 4.9, 3.0, 0.0, 0.0], "r²SCAN": [1.1, 4.8, 4.8, 2.8, 0.0, 0.0]}, "relaxation_volume_Å3": {"HSE06": 6.9, "DD-r²SCAN": 6.2, "r²SCAN": 6.4}, "relaxation_volume_with_the_Fermi_level_at_the_conduction_band_Å3": {"HSE06": 19.1, "DD-r²SCAN": 17.6, "r²SCAN": 17.2}, "slopes_of_the_formation_energy": {"meV_per_%_of_biaxial_strain": {"(0 0 1), (0 1 0)": {"HSE06": -34, "DD-r²SCAN": -33, "r²SCAN": -32}, "(1 0 0)": {"HSE06": -91, "DD-r²SCAN": -92, "r²SCAN": -90}}, "meV_per_%_of_strain_under_uniaxial_stress": {"[1 1 0], [1 -1 0], [1 0 -1], [1 0 1]": {"HSE06": -9, "DD-r²SCAN": -9, "r²SCAN": -9}, "[0 1 1]": {"HSE06": -64, "DD-r²SCAN": -69, "r²SCAN": -65}, "[0 1 -1]": {"HSE06": 17, "DD-r²SCAN": 17, "r²SCAN": 17}}}}, {"charge": -1, "net_spin_μB": 0, "structure_in_HSE06": {"point_group_within_0.1_Å": "m-3m", "in_words": "One H lies between the sites, with 8 F at 2.51 to 2.52 Å and 6 Ca at 2.60 Å.", "nearest_atoms_Å": ["H 0.00 0.00 0.00", "F -1.45 -1.45 1.45", "F -1.45 -1.45 -1.45", "F 1.45 1.45 1.45", "F 1.45 -1.45 1.45", "F -1.45 1.45 -1.45", "F 1.45 -1.45 -1.45", "F -1.45 1.45 1.45", "F 1.45 1.45 -1.45", "Ca -2.60 0.00 0.00", "Ca 0.00 2.60 0.00", "Ca 0.00 0.00 -2.60", "Ca 0.00 -2.60 0.00", "Ca 2.60 0.00 0.00", "Ca 0.00 0.00 2.60"]}, "Bader_charges_and_volumes_in_HSE06": "H -0.69 e and 9.3 Å³", "elastic_dipole_eV": {"HSE06": [4.5, 4.5, 4.5, 0.0, 0.0, 0.0], "DD-r²SCAN": [4.7, 4.7, 4.7, 0.0, 0.0, 0.0], "r²SCAN": [4.4, 4.4, 4.4, 0.0, 0.0, 0.0]}, "relaxation_volume_Å3": {"HSE06": 8.6, "DD-r²SCAN": 8.0, "r²SCAN": 7.9}, "relaxation_volume_with_the_Fermi_level_at_the_conduction_band_Å3": {"HSE06": -3.6, "DD-r²SCAN": -3.4, "r²SCAN": -2.9}, "slopes_of_the_formation_energy": {"meV_per_%_of_biaxial_strain": {"(0 0 1), (0 1 0), (1 0 0)": {"HSE06": -66, "DD-r²SCAN": -68, "r²SCAN": -63}}, "meV_per_%_of_strain_under_uniaxial_stress": {"[1 1 0], [1 -1 0], [1 0 -1], [0 1 1], [1 0 1], [0 1 -1]": {"HSE06": -17, "DD-r²SCAN": -19, "r²SCAN": -17}}}}], "levels": [{"transition": "(+1/-1)", "above_the_valence_band_eV": {"HSE06": 6.03, "DD-r²SCAN": 8.3, "r²SCAN": 4.86}, "growth_of_its_distance_from_the_valence_band_meV_per_GPa": {"HSE06": 5, "DD-r²SCAN": 5, "r²SCAN": 5}, "growth_of_its_distance_from_the_conduction_band_meV_per_GPa": {"HSE06": 71, "DD-r²SCAN": 65, "r²SCAN": 63}}], "agreement_of_the_methods": "Each of the defect's volumes and slopes has 3 methods. Of the 13 that aren't close to zero, they agree on every sign, and their range is a median 8% of the largest size. They agree on the order of the charges' volumes.", "series_in_HSE06": {"hydrostatic_pressure": {"volume_change_%": [-1.5, 0.0, 1.5], "pressure_GPa": [1.3, 0.0, -1.21], "band_gap_eV": [9.437, 9.341, 9.246], "charge_+1": {"change_in_formation_energy_meV": [54, 0, -53], "the_same_at_the_conduction_band_meV": [150, 0, -148], "mean_distance_from_H_to_its_2_nearest_F_Å": [1.117, 1.119, 1.12]}, "charge_-1": {"change_in_formation_energy_meV": [68, 0, -67], "mean_distance_from_H_to_its_8_nearest_F_Å": [2.502, 2.515, 2.527]}, "(+1/-1)_above_the_valence_band_eV": [6.04, 6.033, 6.026]}, "biaxial_strain_on_(0 0 1)_unless_another_is_named": {"strain_%": [-2.0, -1.0, 0.0, 1.0, 2.0], "stress_GPa": [-3.94, -1.91, 0.0, 1.8, 3.49], "volume_change_per_unit_strain": 1.48, "band_gap_eV": [9.45, 9.402, 9.341, 9.188, 9.03], "rise_of_the_valence_top_beyond_its_mean_slope_meV": [63, 29, 0, 56, 113], "charge_+1": {"plane": ["(0 0 1)", "(0 0 1)", null, "(1 0 0)", "(1 0 0)"], "change_in_formation_energy_meV": [129, 62, 0, -34, -68], "the_same_at_the_conduction_band_meV": [238, 124, 0, -187, -379], "mean_distance_from_H_to_its_2_nearest_F_Å": [1.116, 1.117, 1.119, 1.119, 1.119]}, "charge_-1": {"change_in_formation_energy_meV": [56, 34, 0, -126, -260], "mean_distance_from_H_to_its_8_nearest_F_Å": [2.489, 2.502, 2.515, 2.528, 2.54]}, "(+1/-1)_above_the_valence_band_eV": [5.996, 6.018, 6.033, 5.987, 5.937]}, "uniaxial_stress_along_[1 1 0]_unless_another_is_named": {"strain_%": [-1.0, 0.0, 1.0], "stress_GPa": [-0.98, 0.0, 0.94], "volume_change_per_unit_strain": 0.38, "band_gap_eV": [9.358, 9.341, 9.302], "rise_of_the_valence_top_beyond_its_mean_slope_meV": [7, 0, 14], "charge_+1": {"direction": ["[0 1 -1]", null, "[0 1 1]"], "change_in_formation_energy_meV": [-10, 0, -49], "the_same_at_the_conduction_band_meV": [7, 0, -88], "mean_distance_from_H_to_its_2_nearest_F_Å": [1.119, 1.119, 1.119]}, "charge_-1": {"change_in_formation_energy_meV": [10, 0, -31], "mean_distance_from_H_to_its_8_nearest_F_Å": [2.511, 2.515, 2.518]}, "(+1/-1)_above_the_valence_band_eV": [6.043, 6.033, 6.042]}}, "run_times": ["HSE06 relaxation and search for lower states of the perfect supercell, in the DFT code (120 atoms): 22 s on one H200.", "HSE06 relaxation and search for lower states, in the DFT code (121 atoms): 26 s on one H100.", "HSE06 relaxations and searches for lower states under strain of the perfect supercell, in the DFT code, 6 runs (120 atoms): 34 to 62 s each on one H200.", "HSE06 relaxations and searches for lower states under strain, in the DFT code, 2 runs (121 atoms): 135 to 143 s each on one H200.", "HSE06 relaxation and search for lower states, in the DFT code (121 atoms): 23 s on one H200.", "DD-r²SCAN relaxation and search for lower states of the perfect supercell, in the DFT code (120 atoms): 37 s on one H200.", "DD-r²SCAN relaxation and search for lower states, in the DFT code, 2 runs (121 atoms): 34 to 39 s each on one H200.", "r²SCAN relaxation and search for lower states of the perfect supercell, in the DFT code (120 atoms): 142 s on 8 vCPUs (AMD EPYC).", "r²SCAN relaxation and search for lower states, in the DFT code, 2 runs (121 atoms): 126 to 141 s each on 8 vCPUs (AMD EPYC)."]}